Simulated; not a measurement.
{"formula": "Y11Au4Al9", "space_group": "Cmmm", "property": "orbital make-up of the electronic states", "method": {"name": "r²SCAN, with Löwdin's projections of the states", "program": "our DFT code", "known_error": "In our tests on 61 crystals, our DFT code and VASP agreed within 0.05 eV on a centre and 1 point on a share nine times in ten, but another choice of orbitals often changes a share by 10 to 60% of itself, and typically moves a centre by 0.1 eV, or by 0.3 for an early metal's d and 0.7 for a metal's p."}, "notes": ["Our DFT code projects the states on free atoms' orbitals, made orthogonal by Löwdin's method, and our own script averages over energy, so counts and shares are approximate.", "A shell's centre is the mean energy of the middle 80% of its filled states, over all its element's atoms, and its marks are the means around their 10% and 90% points. Its count includes its share of the bonds, so a formally empty shell has one too.", "Energies are from the Fermi level, and states are counted down to −12 eV, or −17 for Y 4d and Al 3p. A shell may have gaps between its marks, so its centre is a mean and needn't be a level. Weight in a distant band can pull a mark far out, and the centre too.", "Densities of states are of both spins, and are converged to about 5%, except beside narrow peaks and in dips. Those at the Fermi level are averaged over about 0.1 eV, so beside a steep edge they take in its tail.", "The rest of the states lies in shells that aren't named, such as most elements' outer s, or in no orbital, as between the atoms. Most metals' empty p shells aren't projected on, so their neighbours' counts and shares take in part of that weight.", "The d shell of Y is wide enough to take in part of the neighbours' states, so its weight in the filled states and at the Fermi level can be too high.", "These states are calculated without spin–orbit coupling, which would split Au 5d."], "structure": {"cell": {"a": 14.206, "b": 21.439, "c": 3.645}, "sites": [["Y", "2a", 0, 0, 0], ["Y", "4g", 0.2992, 0, 0], ["Y", "4i", 0, 0.1627, 0], ["Y", "4i", 0, 0.3672, 0], ["Y", "8p", 0.2344, 0.1753, 0], ["Au", "8q", 0.1542, 0.3987, 0.5], ["Al", "2c", 0.5, 0, 0.5], ["Al", "8q", 0.1021, 0.2643, 0.5], ["Al", "8q", 0.143, 0.0706, 0.5]], "relaxed_in": "r²SCAN", "starting_structure": "a guess, made by putting other elements into a known structure and scaling its cell"}, "values": {"filled_shells": {"Y 4d": {"electrons_per_atom": 2.2, "centre_eV": -2.25, "lower_mark_eV": -5.7, "upper_mark_eV": -0.3}, "Au 5d": {"electrons_per_atom": 9.5, "centre_eV": -5.58, "lower_mark_eV": -6.2, "upper_mark_eV": -4.7}, "Al 3p": {"electrons_per_atom": 2.3, "centre_eV": -2.18, "lower_mark_eV": -5.4, "upper_mark_eV": -0.6}}, "states_at_the_fermi_level_per_eV_per_atom": 0.53, "mean_states_per_eV_per_atom_in_ranges_from_the_fermi_level": {"−1.5 to 0 eV": 0.57, "−0.3 to 0 eV": 0.55, "0 to 0.3 eV": 0.45, "0 to 1.5 eV": 0.64}, "shares_at_the_fermi_level_percent": {"Y 4d": 62, "Al 3p": 21, "Au 5d": 3, "the rest": 14}, "states_at_the_fermi_level_per_eV_per_atom_of_its_element": {"Y 4d": 0.72, "Au 5d": 0.081, "Al 3p": 0.3}}, "ground_state": {"method": "r²SCAN", "program": "our DFT code", "energy_above_hull_meV_per_atom": 54, "magnetic_order": "none"}, "notes_on_the_results": {"notes": ["Within 1.5 eV of the Fermi level the density of states, per eV and atom and averaged over about 0.1 eV, is highest (0.89) at the upper end of that range. Within 1.5 eV of the Fermi level it is lowest (0.44) at +0.15 eV."]}, "run_times": {"this_property": ["Our DFT code, r²SCAN single point with density of states (24 atoms, 90 k-points, 648-point k-mesh for the density of states): 1.9 min on 16 vCPUs (Intel Xeon)."]}}